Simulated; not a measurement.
{"formula": "YAgO3", "space_group": "Pbcm", "property": "effective masses", "method": {"name": "r²SCAN without spin–orbit coupling or phonons, as the bare bands' conductivity masses, averaged over each edge's carriers at 300 K", "program": "The DFT code and BoltzTraP2 26.3.1", "known_error": "We have no test on the edges of a gap that may lie between d levels, whose masses depend strongly on the functional."}, "notes": ["A carrier's mass is the harmonic mean over directions.", "The distance to the next band is the least at one k-point, among the states within 0.1 eV of the edge.", "Coordinates of k are in the reciprocal axes of the conventional cell.", "The remaining notes are on the crystal's structure and ground state.", "In our tests on oxides and fluorides of Cu or Ag that is beyond divalent, the gap in r²SCAN was typically 45 to 65% narrower than HSE06's, which may itself be too wide."], "structure": {"cell": {"a": 3.755, "b": 12.71, "c": 5.528}, "sites": [["Y", "4d", 0.2403, 0.0769, 0.25], ["Ag", "4d", 0.434, 0.8282, 0.25], ["O", "4c", 0.2935, 0.25, 0], ["O", "8e", 0.2444, 0.576, 0.5007]], "relaxed_in": "r²SCAN", "starting_structure": "a guess, made by putting other elements into a known structure and scaling its cell"}, "values": {"electron_mass_mₑ": 2.5, "electron_masses_by_direction_mₑ": {"along c": 1.0, "along b": 8.6, "along a": 9.2}, "electron_density_of_states_mass_mₑ": 7.7, "effective_density_of_conduction_states_at_300_K_per_cm3": 5.4e+20, "conduction_bottom_at": "near k = (0, 0, 0.38)", "distance_to_the_next_conduction_band_eV": 0.0, "hole_mass_mₑ": 2.8, "hole_masses_by_direction_mₑ": {"along c": 2.2, "along b": 2.3, "along a": 5.8}, "hole_density_of_states_mass_mₑ": 4.5, "effective_density_of_valence_states_at_300_K_per_cm3": 2.4e+20, "valence_top_at": "near k = (0, 0, 0.38)", "distance_to_the_next_valence_band_eV": 0.0}, "ground_state": {"method": "r²SCAN", "program": "dft", "energy_above_hull_meV_per_atom": 29, "magnetic_order": "none"}, "run_times": {"this_property": ["r²SCAN single point with band energies, 6 runs (20 atoms, 32 k-points): from 8 s (bands at 50 k-points) to 29 s (bands at 320 k-points) on 16 vCPUs (AMD EPYC), summing to 2.1 min.", "r²SCAN single point with band energies (20 atoms, 32 k-points, bands at 2 k-points): 9 s on 4 vCPUs (AMD EPYC).", "BoltzTraP2, band interpolation and Boltzmann transport (20 atoms, 11 bands, 791 irreducible k-points): 39 s on 4 vCPUs (AMD EPYC).", "Together these used 37 vCPU-minutes."]}}